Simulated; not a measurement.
{"reaction": "SiF(NH2)3 + NH3 → Si(NH2)4 + HF", "what": "Protolysis in the gas: the NH2 of NH3 takes the place of F on Si, and that leaves with its H.", "about": "One reaction of two uncharged molecules in the gas. The first is a precursor for atomic layer or chemical vapour deposition, a fragment of one or the product of its earlier exchanges, and the other a co-reactant, etchant, by-product or radical that it may meet. Such reactions run where doses overlap, and are only analogues of those on a surface. The reaction was listed by rule, so the same pair may react faster in another way, and its molecules may never have been made. Each is taken as a monomer, though some, such as BH3 and many of Al's, dimerise. Formulas show which atoms are joined, and no multiple bonds.", "method": {"program": "PySCF 2.15.1, in Gaussian basis sets with density fitting. Elements beyond Kr have scalar-relativistic core potentials, and lighter ones no relativity.", "search": "The learned potential OrbMol-v2 searched each molecule's shapes, conformers and spins. It sought the path from random guesses with the bonds half made, and by drawing the free molecules together, and followed each saddle down on both sides. Isomers of one complex are taken to interconvert freely.", "structures": "The lowest few forms of each molecule and the lowest path's saddles were relaxed in ωB97X-D3(BJ), in def2-TZVP with def2-SVP on C and H. So were that path's intermediates, and the reactants' complex and the deepest one where the potential binds them by over 34 kJ/mol, in one whole spin. That functional also gave the harmonic vibrations (by finite differences), the dipoles, the Mayer bond orders and the Hirshfeld charges, whose free atoms are spherical, spin-restricted Hartree–Fock ones.", "energies": "Single points on those structures in def2-TZVPD, with no counterpoise correction. ωB97M-V is the main method, and each molecule has the spin that is lowest in it. Open shells are unrestricted, and so is a singlet saddle, pair's complex or molecule with a partly filled d shell, where ωB97X-D3(BJ) finds that lower. Those states were tested for stability only in that functional, from which the others start. The d⁰ molecules of Cr, Ru and Os were tested too, unless a doubt says otherwise, but are taken as open shells only where all four functionals prefer that by 8 kJ/mol or more, since exact exchange favours it. Other singlet molecules are restricted and untested. r²SCAN has no exact exchange, and usually puts barriers too low. Spin–orbit coupling is left out, but for the levels of free O, OH and halogen atoms, which are from separate first-order PBE0 runs in our DFT code.", "CCSD(T)": "On restricted Hartree–Fock orbitals with a frozen core, in def2-TZVPP, plus MP2's change on going to def2-QZVPP. It isn't extrapolated to a complete basis. Transition metals' outer s and p shells, and the d shells of Ga to Br and In to I, are correlated in these valence bases with no counterpoise correction, which overbinds their saddles and complexes (by up to 26 kJ/mol, or 39%, in a few tests in MP2).", "thermal_terms": "Ideal gases at 1 bar, of rigid rotors with unscaled harmonic vibrations, each in one conformer. The entropy of modes under about 100 cm⁻¹ is damped by Grimme's formula. All the methods share these terms.", "rates": "Transition-state theory from the free reactants over each saddle, with Eckart's tunnelling. That is in series with their meeting, as hard spheres 5 Å across, and with the products' parting, by detailed balance with such a meeting (or for a single product, with its falling apart at kT/h). They're forward rates, in the limit of high pressure, with any complex in a steady state. An error of 10 kJ/mol changes one eightfold at 300 °C. The shared entropies' error can be tenfold too, and isn't in the spread."}, "known_errors": ["Against measurements on small molecules, ωB97M-V missed three of our five marks. Its reaction enthalpies are off by 7 kJ/mol on average (8%) in 27 cases with no transition metal, which passed, and by 20 (24%) in 14 with one, which missed. Its 16 rates of abstraction are off threefold on average, which passed. Its 12 other rates are off twentyfold, and their changes between like cases by 106%, which missed. The worst are its only two of transition metals: Ti(NMe2)4 with NH3 is ten million times too slow, for no known reason, and Fe(CO)4 with H2, which changes spin, 20,000 times too fast. Its 20 activation energies are off by 7 kJ/mol (42%), which missed. In that order CCSD(T), which lacks that Ti case, is off by 6%, 16%, elevenfold, eightfold and 21%. Four more cases have no calculated rate. Nearly all the rates are of silanes and germanes, and none is of Mo, W, Ru, Rh or Ir, nor of an exchange between centres, a silylation, an addition to an oxo or a transfer of O.", "In 47 random cases with a rate, most of them small, a separate search from other random starts gave one over ten times higher in 1 (2%), by 300,000 times, and over ten times lower in 2.", "DFT refines only the potential's lowest saddle for a stage, unless that fails. "], "molecules": {"SiF(NH2)3": {"spin": "singlet", "reacting_bonds": ["Si–F 1.61 Å, order 1.09"], "charges_e": ["Si +0.50"], "dipole_D": 2.21, "symmetry_number": 1}, "NH3": {"spin": "singlet", "reacting_bonds": ["H–N 1.01 Å, order 1.00"], "dipole_D": 1.7, "symmetry_number": 3}, "Si(NH2)4": {"spin": "singlet", "reacting_bonds": ["Si–N 1.72 Å, order 1.18"], "charges_e": ["Si +0.46"], "dipole_D": 0.01, "symmetry_number": 4}, "HF": {"spin": "singlet", "reacting_bonds": ["H–F 0.93 Å, order 0.97"], "dipole_D": 1.9, "symmetry_number": 1}}, "reaction_enthalpy_at_298_K_kJ_mol": {"ωB97M-V": 93.0, "PW6B95-D3(BJ)": 95.3, "PBE0-D3(BJ)": 89.2, "r²SCAN-D4": 97.3, "CCSD(T)": 92.0, "range": "8.1 kJ/mol, 9% of their mean size", "signs": "agree"}, "of_which_zero_point_kJ_mol": -2.1, "reaction_entropy_at_298_K_J_mol_K": -26.5, "ωB97M-V_reaction_free_energy_at_1_bar_kJ_mol": {"100 °C": 102.7, "200 °C": 105.0, "300 °C": 107.0, "400 °C": 108.9}, "paths": [{"whole_spin": "singlet", "tries": 200, "path": "The lowest found. A lower one may exist.", "stages": [{"saddle_between": "the reactants' complex and the products' complex, by descents on the potential, whose saddle is like this one", "imaginary_mode_cm-1": "337i", "enthalpy_over_the_free_reactants_at_298_K_kJ_mol": {"ωB97M-V": 91.9, "PW6B95-D3(BJ)": 94.0, "PBE0-D3(BJ)": 85.2, "r²SCAN-D4": 86.0, "CCSD(T)": 103.5, "range": "18.3 kJ/mol, 20% of their mean size", "signs": "agree"}, "of_which_zero_point_kJ_mol": 7.3, "entropy_at_298_K_J_mol_K": -169.8, "parting": ["Si–F 2.31 Å, order 0.30", "H–N 1.12 Å, order 0.71"], "forming": ["Si–N 1.86 Å, order 0.81", "H–F 1.37 Å, order 0.28"], "charge_on_the_first_reactants_atoms_e": -0.25, "structure_Å": "N 0.00 0.00 0.00; H 0.66 -0.68 0.35; H -0.58 0.40 0.72; Si 0.47 1.03 -1.28; N 1.26 2.53 -1.31; H 0.84 3.28 -0.77; H 2.26 2.56 -1.33; N 1.55 0.02 -2.18; H 2.11 0.38 -2.93; H 1.43 -0.98 -2.23; F -1.14 2.35 -0.26; N -1.06 1.25 -2.32; H -1.58 0.39 -2.48; H -0.91 1.74 -3.19; H -1.49 1.88 -1.50"}], "lowest_complexes_found": [{"what": "the products' complex", "enthalpy_over_the_free_reactants_at_298_K_kJ_mol": {"ωB97M-V": 44.0, "PW6B95-D3(BJ)": 47.3, "PBE0-D3(BJ)": 34.8, "r²SCAN-D4": 41.0, "range": "12.5 kJ/mol, 30% of their mean size", "signs": "agree"}, "entropy_at_298_K_J_mol_K": -145.9, "parting": ["Si–F 3.30 Å, order 0.06", "H–N 1.63 Å, order 0.18"], "forming": ["Si–N 1.76 Å, order 1.03", "H–F 0.98 Å, order 0.83"], "charge_on_the_first_reactants_atoms_e": -0.11}]}], "rates": {"°C": [100, 200, 300, 400], "log10_rate_constant_cm3_per_molecule_and_s": {"ωB97M-V": [-28.1, -25.2, -23.3, -21.9], "PW6B95-D3(BJ)": [-28.4, -25.4, -23.5, -22.1], "PBE0-D3(BJ)": [-27.2, -24.5, -22.7, -21.4], "r²SCAN-D4": [-27.3, -24.6, -22.8, -21.5], "CCSD(T)": [-29.7, -26.5, -24.3, -22.8], "range": [2.5, 2.0, 1.6, 1.4]}, "ωB97M-V_log10_chance_per_collision": [-18.9, -16.0, -14.1, -12.8], "ωB97M-V_limited_at_300_°C_by": "a saddle", "ωB97M-V_tunnelling_factor_at_the_highest_saddle": [1.1, 1.0, 1.0, 1.0]}, "doubts": ["Some of these results are doubtful; see the notes after them."], "notes_on_the_results": {"doubts": ["On the potential the singlet saddle's descent towards the reactants stops in a strained form, about 33 kJ/mol over them. The way between the two wasn't sought, so the barrier may be higher."]}, "run_times": ["search over shapes, conformers and spins, with the learned potential OrbMol-v2, 4 runs (2 to 13 atoms): 12 to 51 s each on 4 vCPUs (AMD EPYC).", "ωB97X-D3(BJ) relaxations and vibrations, and single points in four functionals, in PySCF, 2 runs (11 to 13 atoms): 194 to 249 s each on 8 vCPUs (AMD EPYC).", "ωB97X-D3(BJ) relaxations and vibrations, and single points in four functionals, in PySCF, 2 runs (2 to 4 atoms): 10 to 16 s each on 4 vCPUs (AMD EPYC).", "search for a reaction's path, with the learned potential OrbMol-v2, 2 runs (15 atoms): 382 to 421 s each on 16 vCPUs (AMD EPYC).", "ωB97X-D3(BJ) saddle search and vibrations, and single points in four functionals, in PySCF (15 atoms): 521 s on 8 vCPUs (AMD EPYC).", "ωB97X-D3(BJ) relaxation of a complex, its vibrations, and single points in four functionals, in PySCF (15 atoms): 544 s on 8 vCPUs (AMD EPYC).", "CCSD(T) in a triple-zeta basis, and MP2 in that and a quadruple-zeta one, in PySCF (15 atoms): 770 s on 16 vCPUs (AMD EPYC).", "CCSD(T) in a triple-zeta basis, and MP2 in that and a quadruple-zeta one, in PySCF, 2 runs (11 to 13 atoms): 344 to 657 s each on 8 vCPUs (AMD EPYC, Intel Xeon).", "CCSD(T) in a triple-zeta basis, and MP2 in that and a quadruple-zeta one, in PySCF, 2 runs (2 to 4 atoms): 4 to 8 s each on 4 vCPUs (AMD EPYC)."]}